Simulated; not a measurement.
{"formula": "YRh2Si", "space_group": "Cmcm", "property": "orbital make-up of the electronic states", "method": {"name": "r²SCAN, with Löwdin's projections of the states", "program": "our DFT code", "known_error": "In our tests on 61 crystals, our DFT code and VASP agreed within 0.05 eV on a centre and 1 point on a share nine times in ten, but another choice of orbitals often changes a share by 10 to 60% of itself, and typically moves a centre by 0.1 eV, or by 0.3 for an early metal's d and 0.7 for a metal's p."}, "notes": ["Our DFT code projects the states on free atoms' orbitals, made orthogonal by Löwdin's method, and our own script averages over energy, so counts and shares are approximate.", "A shell's centre is the mean energy of the middle 80% of its filled states, over all its element's atoms, and its marks are the means around their 10% and 90% points. Its count includes its share of the bonds, so a formally empty shell has one too.", "Energies are from the Fermi level, and states are counted down to −12 eV, or −17 for Y 4d and Si 3p. A shell may have gaps between its marks, so its centre is a mean and needn't be a level. Weight in a distant band can pull a mark far out, and the centre too.", "Densities of states are of both spins, and are converged to about 5%, except beside narrow peaks and in dips. Those at the Fermi level are averaged over about 0.1 eV, so beside a steep edge they take in its tail.", "The rest of the states lies in shells that aren't named, such as most elements' outer s, or in no orbital, as between the atoms. Most metals' empty p shells aren't projected on, so their neighbours' counts and shares take in part of that weight.", "The d shell of Y is wide enough to take in part of the neighbours' states, so its weight in the filled states and at the Fermi level can be too high."], "structure": {"cell": {"a": 3.986, "b": 17.412, "c": 4.044}, "sites": [["Y", "4c", 0, 0.0979, 0.25], ["Rh", "4c", 0, 0.455, 0.25], ["Rh", "4c", 0, 0.7498, 0.25], ["Si", "4c", 0, 0.3228, 0.25]], "relaxed_in": "r²SCAN", "starting_structure": "a guess, made by putting other elements into another crystal's structure, and relaxing or resizing it with learned potentials"}, "values": {"filled_shells": {"Y 4d": {"electrons_per_atom": 1.9, "centre_eV": -2.61, "lower_mark_eV": -5.9, "upper_mark_eV": -0.6}, "Rh 4d": {"electrons_per_atom": 8.4, "centre_eV": -2.86, "lower_mark_eV": -4.9, "upper_mark_eV": -1.2}, "Si 3p": {"electrons_per_atom": 2.7, "centre_eV": -3.9, "lower_mark_eV": -5.6, "upper_mark_eV": -1.1}}, "states_at_the_fermi_level_per_eV_per_atom": 0.4, "mean_states_per_eV_per_atom_in_ranges_from_the_fermi_level": {"−1.5 to 0 eV": 0.66, "−0.3 to 0 eV": 0.43, "0 to 0.3 eV": 0.35, "0 to 1.5 eV": 0.53}, "shares_at_the_fermi_level_percent": {"Rh 4d": 42, "Y 4d": 24, "Si 3p": 16, "the rest": 18}, "states_at_the_fermi_level_per_eV_per_atom_of_its_element": {"Y 4d": 0.38, "Rh 4d": 0.33, "Si 3p": 0.26}}, "ground_state": {"method": "r²SCAN", "program": "our DFT code", "energy_above_hull_meV_per_atom": 0, "magnetic_order": "none"}, "notes_on_the_results": {"notes": ["Within 1.5 eV of the Fermi level the density of states, per eV and atom and averaged over about 0.1 eV, is highest (1.37) at the lower end of that range. Within 1.5 eV of the Fermi level it is lowest (0.33) at −0.70 eV."]}, "run_times": {"this_property": ["Our DFT code, r²SCAN single point with density of states (8 atoms, 9×9×9 k-mesh, 4,624-point k-mesh for the density of states): 30 s on 16 vCPUs (AMD EPYC)."]}}